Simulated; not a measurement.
{"formula": "MnTi5Te10", "space_group": "P-1", "property": "magnetic ground state among collinear orders", "method": {"name": "r²SCAN+rVV10", "program": "dft", "known_error": "On metals of V to Ni other than oxides and halides in our tests, it told rightly whether a magnet has a net moment or is an antiferromagnet in 82 of 96, made strong magnets' net moments 14% too large on average, and gave moments to 13 of 22 that have no magnetic order. Its competing phases and elements may have used any of our builds. Put on one zero, their energies agreed within 0.13 meV per atom in nine of ten, but about one magnetic run in fifty ended in another state."}, "notes": ["The moments are spins alone, and a site's is that within a sphere whose radius is about 0.4 of its atom's shortest bond.", "A label such as Ti1 counts that element's sites, in the structure's order.", "The values with spin–orbit coupling rest on a further run, with no atom moved and the spins started along c. All the others leave it out.", "Moments that are too large can reverse the polarisation's sign, as they do in iron.", "In our tests, without rVV10, r²SCAN made most magnetic metals' net moments too large, a few by over half. A weak moment can be several times too large, and even a large one may not be real."], "caution": "Some of these results are doubtful; see the notes after them.", "values": {"magnetic_order": "ferrimagnetic", "kind_of_order_is_decided_in_this_method": false, "net_moment_μB_per_formula_unit": 2.8, "magnetisation_T": 0.077, "site_moments_μB": {"Mn": 4.15, "Ti1": -0.32, "Ti2": -0.39, "Ti3": -0.26, "Te1": 0.03, "Te2": 0.04, "Te3": 0.04, "Te4": 0.03, "Te5": 0.03}, "spin_polarisation_at_fermi_level_percent": -61, "with_spin_orbit": {"sizes_of_spin_moments_μB": {"Mn": 4.15, "Ti": {"from": 0.28, "to": 0.4}}, "net_spin_moment_μB_per_formula_unit": 2.68}, "without_it_on_the_same_k_points": {"sizes_of_spin_moments_μB": {"Mn": 4.15, "Ti": {"from": 0.26, "to": 0.38}}, "net_spin_moment_μB_per_formula_unit": 2.81}, "list_of_orders": [{"order": "parallel spins on Mn with Ti1 and Ti2 opposed", "energy_meV_per_magnetic_atom": 0}, {"order": "spins opposed in all of the Mn–Mn pairs at 6.66 Å, none at 7.64 Å and all at 9.35 Å (0.3 μB on only 2/5 of the Ti)", "energy_meV_per_magnetic_atom": 2.0}, {"order": "spins opposed in half of the Mn–Mn pairs at 6.66 Å, none at 7.64 Å and none at 9.35 Å (0.3 μB on only 7/10 of the Ti)", "energy_meV_per_magnetic_atom": 2.1}, {"order": "spins opposed in none of the Mn–Mn pairs at 6.66 Å, none at 7.64 Å and all at 9.35 Å (0.3 μB on only 3/5 of the Ti)", "energy_meV_per_magnetic_atom": 3.7}]}, "structure": {"cell": {"a": 6.66, "b": 7.637, "c": 9.346, "alpha": 107.53, "beta": 110.6, "gamma": 90.29}, "sites": [["Mn", "1a", 0, 0, 0], ["Ti", "1e", 0.5, 0.5, 0], ["Ti", "2i", 0.0928, 0.7074, 0.2001], ["Ti", "2i", 0.3122, 0.1019, 0.6006], ["Te", "2i", 0.0196, 0.9396, 0.6939], ["Te", "2i", 0.1848, 0.4495, 0.6987], ["Te", "2i", 0.2221, 0.3557, 0.1097], ["Te", "2i", 0.3884, 0.853, 0.0962], ["Te", "2i", 0.4127, 0.7455, 0.5002]], "relaxed_in": "r²SCAN+rVV10", "starting_structure": "a guess, made by putting other elements into another crystal's structure, and relaxing or resizing it with learned potentials"}, "ground_state": {"method": "r²SCAN+rVV10", "program": "dft", "energy_above_hull_meV_per_atom": 6}, "notes_on_the_results": {"notes": ["By their coarse meshes of k-points, the list's energies can be several meV off.", "The polarisation is averaged over about 0.1 eV, and is negative since it favours the minority spin.", "The magnetic order is undecided, since the lowest states are too close to rank with confidence. One of them has opposed spins and no net moment, and the values are for another.", "This is the lowest state found from ten collinear starts. The list's distances and energies, per Mn, are from rougher runs with fewer k-points, on the structure relaxed from parallel spins. With the two compared states relaxed and with the full k-points, the best other state whose large spins aren't parallel lies 2.1 meV per Mn higher. The list leaves out further states, from +16.1 up."]}}